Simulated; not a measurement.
{"formula": "HfMn4Ge6", "space_group": "Fmm2", "property": "altermagnetism and spin splitting", "method": {"name": "r²SCAN", "program": "dft", "known_error": "Its classing of a given order agreed with a second analysis for all 137 antiferromagnets in our tests, so it is as sure as the calculated order and structure."}, "notes": ["The values leave out spin–orbit coupling.", "The remaining notes are on the crystal's structure and ground state.", "r²SCAN can give a metal moments that are too large, or that the real one lacks, and can choose the wrong order."], "structure": {"cell": {"a": 8.861, "b": 8.932, "c": 8.819}, "sites": [["Hf", "4a", 0, 0, 0], ["Mn", "8c", 0, 0.1716, 0.451], ["Mn", "8d", 0.1702, 0, 0.5962], ["Ge", "8b", 0.25, 0.25, 0.0144], ["Ge", "8c", 0, 0.1846, 0.7281], ["Ge", "8d", 0.1688, 0, 0.3051]], "relaxed_in": "r²SCAN", "starting_structure": "a guess, made by putting other elements into a known structure and scaling its cell"}, "values": {"is_altermagnet": false, "largest_spin_moment_within_a_sphere_μB": 2.21, "best_other_order_less_best_altermagnet_meV_per_magnetic_atom": -76}, "ground_state": {"method": "r²SCAN", "program": "dft", "energy_above_hull_meV_per_atom": 260, "magnetic_order": "antiferromagnetic"}, "notes_on_the_results": {"notes": ["In the calculated order, spins are parallel out to 3.07 Å, and opposed in all of the Mn1–Mn2 pairs at 4.33 Å and in half at 4.55 Å. An element's sites are numbered as they come in the structure. The real crystal's pattern can be another.", "It isn't an altermagnet, since a translation takes one spin's atoms to the other's, which makes the two spins' bands the same at every k-point. Of the orders that were searched, the best altermagnet lies 76 meV per Mn higher. That compares the best order of each sort on the structure and k-points of the search's rougher runs, and so leaves out what each gains by relaxing.", "The remaining notes are on the crystal's structure and ground state.", "The crystal's relaxation began in space group I-42m with 11 atoms in the primitive cell, and didn't keep that symmetry."]}}